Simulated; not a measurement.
{"title": "Ordered monolayers of R–SH (R = octadecyl) on bare TiN(100)", "method": "Plane-wave PAW DFT in VASP 6.6.1, at 0 K with no vibrations. rev-vdW-DF2 relaxed the structures, and r²SCAN+rVV10, optB88-vdW and BEEF-vdW are single points on those. The three vdW-DFs use VASP's recommended PAW datasets at 500 eV, and r²SCAN+rVV10 harder ones at 600 eV. The single points have real-space projectors, a dipole correction and on a metal a finer mesh of k-points than the relaxations. Smearing is Gaussian, of 0.15 eV on a metal and otherwise 0.03, and energies are extrapolated to none. At each density, rigid molecules with extended chains were packed from random starts, the learned potential PET-MAD-S with D3 relaxed and varied the best of those, and DFT relaxed the lowest few. The free molecule is the lowest of up to four conformers, with its chain extended.", "known_errors": "This kind of calculation missed our marks against measured monolayers, each of which was compared at its measured density, or else at the one with the lowest energy per molecule. For 33 layers the change of work function was off by 0.5 to 0.6 eV (69 to 87%, by the functional), mostly too negative, which is about as poor as guessing one value. Only 8 of those were measured from a clean face, and there rev-vdW-DF2 was off by 0.4 eV (56%). The tilts of 22 were off by 23° (109%), mostly too large. The thicknesses of 13 were off by 18%, and the densities of 18 by 19%, both mostly too small. The energies are unchecked. A second, harder search of 55 random layers found a packing over 0.1 eV lower for 3 of them, by up to 0.3 eV (16%). It moved their changes of work function, which depend strongly on the packing, by about 0.14 eV (12%) on average, and by up to 1.6 eV. Finer k-points moved 16 layers' energies by at most 0.02 eV (0.3% on average). The layer is a perfect crystal with at most three molecules in its cell, on a flat face. So small a cell can space the heads unevenly, which overstates a layer's crowding. A real layer has disordered chains, domains and pinholes, and may rebuild the face, as thiolates do on Cu, Ag and Au by binding adatoms. The search started from the stated form of the head, with acidic protons free to move, so another form may be lower. No barrier to forming the layer, or to its falling apart, was calculated. The energies leave out the entropy that a gas loses on binding, and any solvent, so they don't by themselves say which density forms. ", "face": {"name": "bare TiN(100)", "made": "The slab was cut from the bulk crystal, with 4 atomic layers. The lowest 2 are held at the bulk's places. It keeps the lattice constants of r²SCAN+rVV10, and was relaxed again in each layer's own cell."}, "molecule": {"formula": "C₁₈H₃₈S", "smiles": "SCCCCCCCCCCCCCCCCCC", "R": "octadecyl"}, "equation": "R–SH → RS* + ½ H₂", "notation": "* marks what is on the face, and a negative energy is downhill from the clean face and the gas. A tilt is from the face's normal, and the thickness runs from the clean face's highest atom to each molecule's highest, both other than H, and is averaged over the cell's molecules. The change of work function is that of the vacuum level over the face, against that under the slab.", "layers": [{"molecules_per_nm²": 4.48, "area_per_molecule_Å²": 22.3, "molecules_in_the_cell": 2, "k_points": "6×6", "energy_of_the_equation_per_molecule_eV": {"rev-vdW-DF2": -2.68, "r²SCAN+rVV10": -2.86, "optB88-vdW": -3.4, "BEEF-vdW": -2.01}, "energy_per_area_in_rev-vdW-DF2_eV_per_nm²": -12.0, "change_of_work_function_eV": {"rev-vdW-DF2": 0.87, "r²SCAN+rVV10": 1.08, "optB88-vdW": 0.92, "BEEF-vdW": 1.02}, "work_function_of_the_clean_slab_eV": {"rev-vdW-DF2": 3.19, "r²SCAN+rVV10": 2.78, "optB88-vdW": 3.19, "BEEF-vdW": 3.14}, "tilt_of_each_tail_degrees": [40, 40], "thickness_Å": 19.8, "gauche_bonds_within_the_cell's_tails": 0, "each_molecule's_bonds_to_the_face_Å": ["S–Ti 2.54, S–Ti 2.70", "S–Ti 2.57, S–Ti 2.67"], "packings_relaxed_with_the_potential": 80, "DFT's_other_packings_above_it_eV_per_molecule": [0.05, 0.05]}, {"molecules_per_nm²": 3.74, "area_per_molecule_Å²": 26.8, "molecules_in_the_cell": 1, "k_points": "7×10", "energy_of_the_equation_per_molecule_eV": {"rev-vdW-DF2": -2.56, "r²SCAN+rVV10": -2.75, "optB88-vdW": -3.27, "BEEF-vdW": -2.1}, "energy_per_area_in_rev-vdW-DF2_eV_per_nm²": -9.6, "change_of_work_function_eV": {"rev-vdW-DF2": 1.33, "r²SCAN+rVV10": 1.56, "optB88-vdW": 1.38, "BEEF-vdW": 1.48}, "work_function_of_the_clean_slab_eV": {"rev-vdW-DF2": 3.2, "r²SCAN+rVV10": 2.8, "optB88-vdW": 3.21, "BEEF-vdW": 3.15}, "tilt_of_each_tail_degrees": [48], "thickness_Å": 17.7, "gauche_bonds_within_the_cell's_tails": 0, "each_molecule's_bonds_to_the_face_Å": ["S–Ti 2.39"], "packings_relaxed_with_the_potential": 62, "DFT's_other_packings_above_it_eV_per_molecule": [0.0, 0.05]}, {"molecules_per_nm²": 3.2, "area_per_molecule_Å²": 31.2, "molecules_in_the_cell": 2, "k_points": "5×6", "energy_of_the_equation_per_molecule_eV": {"rev-vdW-DF2": -2.64, "r²SCAN+rVV10": -2.82, "optB88-vdW": -3.33, "BEEF-vdW": -2.02}, "energy_per_area_in_rev-vdW-DF2_eV_per_nm²": -8.4, "change_of_work_function_eV": {"rev-vdW-DF2": 0.65, "r²SCAN+rVV10": 0.83, "optB88-vdW": 0.69, "BEEF-vdW": 0.78}, "work_function_of_the_clean_slab_eV": {"rev-vdW-DF2": 3.19, "r²SCAN+rVV10": 2.79, "optB88-vdW": 3.2, "BEEF-vdW": 3.14}, "tilt_of_each_tail_degrees": [56, 57], "thickness_Å": 14.7, "gauche_bonds_within_the_cell's_tails": 0, "each_molecule's_bonds_to_the_face_Å": ["S–Ti 2.60, S–Ti 2.66", "S–Ti 2.58, S–Ti 2.68"], "packings_relaxed_with_the_potential": 80, "DFT's_other_packings_above_it_eV_per_molecule": [0.06, 0.08]}], "between_the_densities": {"molecules_per_nm²_with_the_lowest_energy_per_molecule": {"rev-vdW-DF2": 4.48, "r²SCAN+rVV10": 4.48, "optB88-vdW": 4.48, "BEEF-vdW": 3.74}, "one_density_is_within_0.05_eV_of_the_lowest_in_every_method": false, "energy_of_each_added_molecule_eV": {"from 3.20 to 3.74 per nm²": {"rev-vdW-DF2": -2.1, "r²SCAN+rVV10": -2.3, "optB88-vdW": -2.9, "BEEF-vdW": -2.6}, "from 3.74 to 4.48 per nm²": {"rev-vdW-DF2": -3.3, "r²SCAN+rVV10": -3.4, "optB88-vdW": -4.0, "BEEF-vdW": -1.6}}, "note": "An added molecule's energy is a small difference between two layers, which magnifies their errors several times."}, "structure_of_one_layer": {"molecules_per_nm²": 4.48, "cell_Å": [[5.799, 3.314, 0.0], [-3.314, 5.799, 0.0], [0.0, 0.0, 48.0]], "atoms_Å": ["Ti -0.41 2.07 1.00 held", "N 1.66 2.49 1.00 held", "Ti 1.66 2.49 3.11 held", "N 3.73 2.90 3.11 held", "Ti 3.75 2.88 5.23", "N -0.01 0.00 5.28", "Ti -0.05 0.00 7.39", "N 2.90 7.04 7.47", "Ti 1.24 4.56 1.00 held", "N 3.31 4.97 1.00 held", "Ti 3.31 4.97 3.11 held", "N -0.41 2.07 3.11 held", "Ti -0.44 2.09 5.22", "N 1.66 2.48 5.24", "Ti 1.66 2.48 7.21", "N -1.31 6.25 7.31", "Ti 2.90 7.04 1.00 held", "N -0.83 4.14 1.00 held", "Ti -0.83 4.14 3.11 held", "N 1.24 4.56 3.11 held", "Ti 1.26 4.58 5.22", "N 3.32 4.97 5.27", "Ti 3.36 4.99 7.39", "N 3.69 2.84 7.29", "Ti -1.24 6.21 1.00 held", "N 0.83 6.63 1.00 held", "Ti 0.83 6.63 3.11 held", "N 2.90 7.04 3.11 held", "Ti 2.90 7.04 5.27", "N -0.83 4.15 5.27", "Ti -0.84 4.18 7.39", "N -0.38 2.13 7.26", "Ti 3.73 2.90 1.00 held", "N 0.00 0.00 1.00 held", "Ti 0.00 0.00 3.11 held", "N -1.24 6.21 3.11 held", "Ti -1.26 6.19 5.23", "N 0.82 6.62 5.28", "Ti 0.82 6.58 7.38", "N 1.31 4.53 7.26", "S 0.19 5.09 9.54", "C -1.04 5.72 10.72", "C -1.88 4.63 11.38", "C -2.63 5.19 12.59", "C -3.51 4.18 13.33", "C -4.21 4.80 14.54", "C -5.13 3.84 15.30", "C -5.84 4.50 16.48", "C -6.77 3.55 17.24", "C -7.47 4.20 18.43", "C -8.39 3.24 19.19", "C -9.09 3.89 20.39", "C -10.02 2.93 21.14", "C -10.70 3.57 22.35", "C -11.64 2.62 23.10", "C -12.30 3.27 24.32", "C -13.24 2.35 25.08", "C -13.90 3.02 26.29", "C -14.85 2.08 27.05", "H -0.47 6.26 11.49", "H -1.70 6.45 10.22", "H -1.23 3.79 11.69", "H -2.59 4.20 10.64", "H -3.25 6.05 12.27", "H -1.89 5.61 13.30", "H -2.89 3.32 13.66", "H -4.26 3.75 12.64", "H -3.45 5.21 15.23", "H -4.80 5.67 14.20", "H -5.89 3.43 14.60", "H -4.54 2.97 15.65", "H -6.42 5.37 16.12", "H -5.08 4.91 17.18", "H -7.53 3.14 16.55", "H -6.19 2.67 17.59", "H -8.05 5.07 18.08", "H -6.71 4.60 19.13", "H -9.16 2.84 18.49", "H -7.81 2.37 19.53", "H -8.32 4.28 21.09", "H -9.67 4.77 20.05", "H -10.79 2.55 20.44", "H -9.45 2.04 21.47", "H -11.26 4.46 22.03", "H -9.92 3.94 23.05", "H -11.08 1.72 23.42", "H -12.42 2.26 22.41", "H -11.51 3.64 25.01", "H -12.85 4.18 23.99", "H -14.03 1.98 24.40", "H -12.69 1.45 25.42", "H -14.46 3.91 25.95", "H -13.12 3.39 26.98", "H -15.32 2.59 27.91", "H -14.31 1.20 27.44", "H -15.65 1.71 26.39", "S 4.61 4.38 9.55", "C 3.55 3.25 10.53", "C 2.87 3.99 11.68", "C 1.87 3.09 12.41", "C 1.16 3.78 13.58", "C 0.22 2.83 14.32", "C -0.49 3.47 15.52", "C -1.40 2.50 16.27", "C -2.10 3.13 17.47", "C -3.02 2.16 18.22", "C -3.72 2.80 19.42", "C -4.65 1.85 20.17", "C -5.34 2.49 21.38", "C -6.27 1.54 22.13", "C -6.95 2.18 23.34", "C -7.89 1.23 24.08", "C -8.54 1.85 25.32", "C -9.51 0.89 26.02", "C -10.16 1.49 27.27", "H 2.79 2.81 9.85", "H 4.17 2.41 10.89", "H 2.34 4.87 11.27", "H 3.64 4.36 12.38", "H 2.39 2.19 12.80", "H 1.12 2.72 11.69", "H 0.59 4.65 13.20", "H 1.91 4.19 14.28", "H -0.54 2.44 13.61", "H 0.79 1.95 14.67", "H 0.27 3.88 16.22", "H -1.08 4.34 15.17", "H -0.80 1.63 16.61", "H -2.16 2.09 15.57", "H -1.34 3.53 18.17", "H -2.70 4.00 17.13", "H -2.43 1.29 18.56", "H -3.78 1.76 17.53", "H -2.96 3.20 20.12", "H -4.30 3.68 19.08", "H -5.41 1.46 19.48", "H -4.07 0.96 20.51", "H -4.57 2.88 22.08", "H -5.91 3.38 21.04", "H -5.71 0.65 22.45", "H -7.05 1.17 21.43", "H -7.51 3.08 23.01", "H -6.17 2.55 24.04", "H -8.68 0.89 23.38", "H -7.33 0.32 24.37", "H -7.76 2.17 26.03", "H -9.08 2.77 25.03", "H -8.96 -0.03 26.30", "H -10.29 0.58 25.31", "H -10.86 0.78 27.74", "H -10.72 2.41 27.02", "H -9.40 1.76 28.02"]}, "run_times": ["rev-vdW-DF2 relaxation of a molecule in VASP, with the learned potential PET-MAD-S choosing the steps, 2 runs (57 atoms): 484 to 577 s each on 32 vCPUs (AMD EPYC).", "single points of a molecule in VASP, in rev-vdW-DF2, optB88-vdW, BEEF-vdW (57 atoms): 556 s on 32 vCPUs (AMD EPYC).", "single points of a molecule in VASP, in r²SCAN+rVV10 (57 atoms): 564 s on 32 vCPUs (AMD EPYC).", "rev-vdW-DF2 relaxation of a molecule in VASP, with the learned potential PET-MAD-S choosing the steps (2 atoms): 160 s on 8 vCPUs (AMD EPYC).", "single points of a molecule in VASP, in rev-vdW-DF2, optB88-vdW, BEEF-vdW (2 atoms): 206 s on 8 vCPUs (AMD EPYC).", "single points of a molecule in VASP, in r²SCAN+rVV10 (2 atoms): 183 s on 8 vCPUs (AMD EPYC).", "search over packings with the learned potential PET-MAD-S and D3, 2 runs (152 to 168 atoms): 548 to 714 s each on 32 vCPUs (AMD EPYC).", "rev-vdW-DF2 relaxation in VASP, with the learned potential PET-MAD-S choosing the steps, 13 runs (56 to 168 atoms): 2,565 to 32,538 s each on 32 vCPUs (AMD EPYC).", "rev-vdW-DF2 relaxation in VASP, with the learned potential PET-MAD-S choosing the steps, 5 runs (24 to 40 atoms): 1,430 to 3,855 s each on 16 vCPUs (AMD EPYC).", "single points in VASP, in rev-vdW-DF2, optB88-vdW, BEEF-vdW, 5 runs (56 to 168 atoms): 2,008 to 7,905 s each on 32 vCPUs (AMD EPYC).", "single points in VASP, in rev-vdW-DF2, optB88-vdW, BEEF-vdW, 3 runs (24 to 40 atoms): 4,108 to 6,665 s each on 16 vCPUs (AMD EPYC).", "single points in VASP, in r²SCAN+rVV10, 6 runs (24 to 168 atoms): 6,270 to 17,908 s each on 32 vCPUs (AMD EPYC).", "single points in VASP, in rev-vdW-DF2, with spin, 3 runs (80 to 168 atoms): 1,342 to 3,543 s each on 32 vCPUs (AMD EPYC).", "search over packings with the learned potential PET-MAD-S and D3 (80 atoms): 259 s on 16 vCPUs (AMD EPYC)."]}